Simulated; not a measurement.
{"series": "Interstitials diffusing along the coincidence interface of Al3Sc(111) with Ti-terminated TiN(111)", "what_changes": "the moving element", "about": "These values are gathered from the members' own records, and the series may have further members that aren't given here. A pair of members is compared in the methods that have both. The methods disagree on it if two put it in opposite orders, each by more than any stated margin, and it's otherwise too close to tell if one is within that margin. Signs are counted likewise. A percentage is null where the mean size is within the margin. Agreement between methods doesn't show that they're right.", "quantities": [{"quantity": "migration barrier in the easiest direction, in eV", "methods_and_checks": ["r²SCAN forms and saddles in the DFT code, from a learned potential's search, with the other methods as single points on those structures, scaled to their own lattices. They're at 0 K, with one defect in a small periodic cell. Each migration barrier counts from the lowest state in its own cell, so an interface that binds the mover can have a higher one than the crystal and still carry more. A migration barrier leaves out the cost of forming the defect. Antisites weren't sought beside a guest, while one of the host's own defects stands for any small group that was found with that atom less or more. Guests weren't tried inside the liner or cap. This sort missed its lab check, of activation energies along wires' interfaces. Differences between liners or caps were off by 0.39 eV, or 128% of their measured size. Real liners and caps are often amorphous, and ours are crystals."], "members": [{"member": "H as an interstitial", "r²SCAN": 1.22, "PBEsol": 1.14, "RPBE": 1.11}, {"member": "B as an interstitial", "r²SCAN": 1.42, "PBEsol": 1.42, "RPBE": 1.3}, {"member": "C as an interstitial", "r²SCAN": 1.67, "PBEsol": 1.67, "RPBE": 1.52}, {"member": "N as an interstitial", "r²SCAN": 1.7, "PBEsol": 1.76, "RPBE": 1.5}, {"member": "O as an interstitial", "r²SCAN": 0.82, "PBEsol": 0.88, "RPBE": 0.68}, {"member": "F as an interstitial", "r²SCAN": 0.91, "PBEsol": 0.66, "RPBE": 0.58}, {"member": "the Al interstitial", "r²SCAN": 0.11, "PBEsol": 0.07, "RPBE": 0.08}, {"member": "the Sc interstitial", "note": "In the perfect crystal its lowest form is Sc on Al and what that has displaced, which in r²SCAN is 0.26 eV under the lowest listed one with no antisite. For the Sc interstitial, at the interface: its route along [10-1] passes a form with an atom on another element's site, and such routes weren't sought systematically. For the Sc interstitial, at the interface: its highest hop along [10-1] moves 4 atoms at once, by 8.1 Å in all, in a cell only 10.0 Å wide, so its barrier may depend on that width.", "r²SCAN": 0.92, "PBEsol": 0.86, "RPBE": 0.91}], "agreement": {"margin": 0.05, "all methods": {"on_each_member's_sign": {"agree": 8, "disagree": 0}, "on_each_pair's_order": {"agree": 24, "disagree": 1, "too_close_to_tell": 3}}, "PBEsol against r²SCAN": {"on_each_member's_sign": {"agree": 8, "disagree": 0}, "on_each_pair's_order": {"agree": 24, "disagree": 1, "too_close_to_tell": 3}, "mean_difference": -0.0387, "mean_absolute_difference_as_percent_of_the_mean_size": 6.3, "mean_absolute_difference_in_changes_between_members_as_percent_of_their_mean_size": 18.0}, "RPBE against r²SCAN": {"on_each_member's_sign": {"agree": 8, "disagree": 0}, "on_each_pair's_order": {"agree": 25, "disagree": 1, "too_close_to_tell": 2}, "mean_difference": -0.136, "mean_absolute_difference_as_percent_of_the_mean_size": 12.4, "mean_absolute_difference_in_changes_between_members_as_percent_of_their_mean_size": 18.8}}}, {"quantity": "segregation energy of the lowest state, in eV (negative where it's bound)", "methods_and_checks": ["r²SCAN forms and saddles in the DFT code, from a learned potential's search, with the other methods as single points on those structures, scaled to their own lattices. They're at 0 K, with one defect in a small periodic cell. Each migration barrier counts from the lowest state in its own cell, so an interface that binds the mover can have a higher one than the crystal and still carry more. A migration barrier leaves out the cost of forming the defect. Antisites weren't sought beside a guest, while one of the host's own defects stands for any small group that was found with that atom less or more. Guests weren't tried inside the liner or cap. This sort missed its lab check, of activation energies along wires' interfaces. Differences between liners or caps were off by 0.39 eV, or 128% of their measured size. Real liners and caps are often amorphous, and ours are crystals."], "members": [{"member": "H as an interstitial", "r²SCAN": -1.42, "PBEsol": -1.31, "RPBE": -1.29}, {"member": "B as an interstitial", "r²SCAN": -0.46, "PBEsol": -0.5, "RPBE": -0.41}, {"member": "C as an interstitial", "r²SCAN": -0.68, "PBEsol": -0.71, "RPBE": -0.61}, {"member": "N as an interstitial", "r²SCAN": -1.05, "PBEsol": -1.04, "RPBE": -0.91}, {"member": "O as an interstitial", "r²SCAN": -0.52, "PBEsol": -0.6, "RPBE": -0.38}, {"member": "F as an interstitial", "r²SCAN": -0.72, "PBEsol": -0.54, "RPBE": -0.43}, {"member": "the Al interstitial", "r²SCAN": -0.61, "PBEsol": -0.62, "RPBE": -0.58}, {"member": "the Sc interstitial", "note": "In the perfect crystal its lowest form is Sc on Al and what that has displaced, which in r²SCAN is 0.26 eV under the lowest listed one with no antisite. For the Sc interstitial, at the interface: its route along [10-1] passes a form with an atom on another element's site, and such routes weren't sought systematically. For the Sc interstitial, at the interface: its highest hop along [10-1] moves 4 atoms at once, by 8.1 Å in all, in a cell only 10.0 Å wide, so its barrier may depend on that width. For the Sc interstitial, in the perfect crystal: its lowest form has an atom on another element's site, and might come apart. For the Sc interstitial, in the perfect crystal: its route in any direction passes a form with an atom on another element's site, and such routes weren't sought systematically.", "r²SCAN": -0.48, "PBEsol": -0.46, "RPBE": -0.48}], "agreement": {"margin": 0.05, "all methods": {"on_each_member's_sign": {"agree": 8, "disagree": 0}, "on_each_pair's_order": {"agree": 18, "disagree": 3, "too_close_to_tell": 7}}, "PBEsol against r²SCAN": {"on_each_member's_sign": {"agree": 8, "disagree": 0}, "on_each_pair's_order": {"agree": 21, "disagree": 2, "too_close_to_tell": 5}, "mean_difference": 0.02, "mean_absolute_difference_as_percent_of_the_mean_size": 8.1, "mean_absolute_difference_in_changes_between_members_as_percent_of_their_mean_size": 26.8}, "RPBE against r²SCAN": {"on_each_member's_sign": {"agree": 8, "disagree": 0}, "on_each_pair's_order": {"agree": 19, "disagree": 1, "too_close_to_tell": 8}, "mean_difference": 0.106, "mean_absolute_difference_as_percent_of_the_mean_size": 14.3, "mean_absolute_difference_in_changes_between_members_as_percent_of_their_mean_size": 28.4}}}, {"quantity": "migration barrier in the easiest direction less the perfect crystal's, in eV", "methods_and_checks": ["r²SCAN forms and saddles in the DFT code, from a learned potential's search, with the other methods as single points on those structures, scaled to their own lattices. They're at 0 K, with one defect in a small periodic cell. Each migration barrier counts from the lowest state in its own cell, so an interface that binds the mover can have a higher one than the crystal and still carry more. A migration barrier leaves out the cost of forming the defect. Antisites weren't sought beside a guest, while one of the host's own defects stands for any small group that was found with that atom less or more. Guests weren't tried inside the liner or cap. This sort missed its lab check, of activation energies along wires' interfaces. Differences between liners or caps were off by 0.39 eV, or 128% of their measured size. Real liners and caps are often amorphous, and ours are crystals."], "members": [{"member": "H as an interstitial", "r²SCAN": 1.06, "PBEsol": 0.94, "RPBE": 0.97}, {"member": "B as an interstitial", "r²SCAN": -0.32, "PBEsol": -0.22, "RPBE": -0.26}, {"member": "C as an interstitial", "r²SCAN": -0.31, "PBEsol": -0.23, "RPBE": -0.23}, {"member": "N as an interstitial", "r²SCAN": 0.64, "PBEsol": 0.66, "RPBE": 0.6}, {"member": "O as an interstitial", "r²SCAN": 0.24, "PBEsol": 0.46, "RPBE": 0.16}, {"member": "F as an interstitial", "r²SCAN": 0.32, "PBEsol": 0.16, "RPBE": 0.09}, {"member": "the Al interstitial", "r²SCAN": 0.03, "PBEsol": 0.04, "RPBE": 0.03}, {"member": "the Sc interstitial", "note": "In the perfect crystal its lowest form is Sc on Al and what that has displaced, which in r²SCAN is 0.26 eV under the lowest listed one with no antisite. For the Sc interstitial, at the interface: its route along [10-1] passes a form with an atom on another element's site, and such routes weren't sought systematically. For the Sc interstitial, at the interface: its highest hop along [10-1] moves 4 atoms at once, by 8.1 Å in all, in a cell only 10.0 Å wide, so its barrier may depend on that width. For the Sc interstitial, in the perfect crystal: its lowest form has an atom on another element's site, and might come apart. For the Sc interstitial, in the perfect crystal: its route in any direction passes a form with an atom on another element's site, and such routes weren't sought systematically.", "r²SCAN": 0.12, "PBEsol": 0.04, "RPBE": 0.12}], "agreement": {"margin": 0.05, "all methods": {"on_each_member's_sign": {"agree": 6, "disagree": 0, "too_close_to_tell": 2}, "on_each_pair's_order": {"agree": 23, "disagree": 1, "too_close_to_tell": 4}}, "PBEsol against r²SCAN": {"on_each_member's_sign": {"agree": 6, "disagree": 0, "too_close_to_tell": 2}, "on_each_pair's_order": {"agree": 25, "disagree": 1, "too_close_to_tell": 2}, "mean_difference": 0.00875, "mean_absolute_difference_as_percent_of_the_mean_size": 26.0, "mean_absolute_difference_in_changes_between_members_as_percent_of_their_mean_size": 27.6}, "RPBE against r²SCAN": {"on_each_member's_sign": {"agree": 7, "disagree": 0, "too_close_to_tell": 1}, "on_each_pair's_order": {"agree": 24, "disagree": 1, "too_close_to_tell": 3}, "mean_difference": -0.0375, "mean_absolute_difference_as_percent_of_the_mean_size": 19.1, "mean_absolute_difference_in_changes_between_members_as_percent_of_their_mean_size": 20.8}}}, {"quantity": "activation energy of that mover's dilute flux in the easiest direction less the perfect crystal's, in eV (with the segregation energy counted)", "methods_and_checks": ["r²SCAN forms and saddles in the DFT code, from a learned potential's search, with the other methods as single points on those structures, scaled to their own lattices. They're at 0 K, with one defect in a small periodic cell. Each migration barrier counts from the lowest state in its own cell, so an interface that binds the mover can have a higher one than the crystal and still carry more. A migration barrier leaves out the cost of forming the defect. Antisites weren't sought beside a guest, while one of the host's own defects stands for any small group that was found with that atom less or more. Guests weren't tried inside the liner or cap. This sort missed its lab check, of activation energies along wires' interfaces. Differences between liners or caps were off by 0.39 eV, or 128% of their measured size. Real liners and caps are often amorphous, and ours are crystals."], "members": [{"member": "H as an interstitial", "r²SCAN": -0.36, "PBEsol": -0.37, "RPBE": -0.32}, {"member": "B as an interstitial", "r²SCAN": -0.77, "PBEsol": -0.72, "RPBE": -0.67}, {"member": "C as an interstitial", "r²SCAN": -0.99, "PBEsol": -0.94, "RPBE": -0.84}, {"member": "N as an interstitial", "r²SCAN": -0.41, "PBEsol": -0.38, "RPBE": -0.31}, {"member": "O as an interstitial", "r²SCAN": -0.28, "PBEsol": -0.15, "RPBE": -0.22}, {"member": "F as an interstitial", "r²SCAN": -0.41, "PBEsol": -0.38, "RPBE": -0.34}, {"member": "the Al interstitial", "r²SCAN": -0.58, "PBEsol": -0.58, "RPBE": -0.55}, {"member": "the Sc interstitial", "note": "In the perfect crystal its lowest form is Sc on Al and what that has displaced, which in r²SCAN is 0.26 eV under the lowest listed one with no antisite. For the Sc interstitial, at the interface: its route along [10-1] passes a form with an atom on another element's site, and such routes weren't sought systematically. For the Sc interstitial, at the interface: its highest hop along [10-1] moves 4 atoms at once, by 8.1 Å in all, in a cell only 10.0 Å wide, so its barrier may depend on that width. For the Sc interstitial, in the perfect crystal: its lowest form has an atom on another element's site, and might come apart. For the Sc interstitial, in the perfect crystal: its route in any direction passes a form with an atom on another element's site, and such routes weren't sought systematically.", "r²SCAN": -0.35, "PBEsol": -0.42, "RPBE": -0.36}], "agreement": {"margin": 0.05, "all methods": {"on_each_member's_sign": {"agree": 8, "disagree": 0}, "on_each_pair's_order": {"agree": 22, "disagree": 0, "too_close_to_tell": 6}}, "PBEsol against r²SCAN": {"on_each_member's_sign": {"agree": 8, "disagree": 0}, "on_each_pair's_order": {"agree": 22, "disagree": 0, "too_close_to_tell": 6}, "mean_difference": 0.0263, "mean_absolute_difference_as_percent_of_the_mean_size": 8.9, "mean_absolute_difference_in_changes_between_members_as_percent_of_their_mean_size": 23.9}, "RPBE against r²SCAN": {"on_each_member's_sign": {"agree": 8, "disagree": 0}, "on_each_pair's_order": {"agree": 22, "disagree": 0, "too_close_to_tell": 6}, "mean_difference": 0.0675, "mean_absolute_difference_as_percent_of_the_mean_size": 13.5, "mean_absolute_difference_in_changes_between_members_as_percent_of_their_mean_size": 21.5}}}]}